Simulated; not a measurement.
{"formula": "Fr2ZnS2", "space_group": "Ibam", "property": "effective masses", "method": {"name": "r²SCAN+rVV10 without spin–orbit coupling or phonons, as the bare bands' conductivity masses, averaged over each edge's carriers at 300 K", "program": "The DFT code and BoltzTraP2 26.3.1", "known_error": "In our tests against HSE06 with spin–orbit coupling, r²SCAN's mean masses were 8% off for the electrons of 12 semiconductors and 13% off for the holes of nine, which were mostly too light."}, "notes": ["A carrier's mass is the harmonic mean over directions.", "The distance to the next band is the least at one k-point, among the states within 0.1 eV of the edge.", "Spin–orbit coupling on its heavy atoms can change the masses markedly.", "Coordinates of k are in the reciprocal axes of the conventional cell.", "The remaining notes are on the crystal's structure and ground state.", "Nearly all the compounds of Fr from which the hull is built are copies of like elements' compounds, so a missing competing phase is likelier than usual.", "The gap in r²SCAN+rVV10 is typically 20 to 30% too narrow, by our tests."], "structure": {"cell": {"a": 7.29, "b": 14.08, "c": 6.403}, "sites": [["Fr", "8j", 0.1685, 0.3493, 0], ["Zn", "4a", 0, 0, 0.25], ["S", "8j", 0.1686, 0.0904, 0]], "relaxed_in": "r²SCAN+rVV10", "starting_structure": "a guess, made by putting other elements into another crystal's structure, with its cell estimated from like compounds, by learned potentials and a fit to DFT's volumes"}, "values": {"electron_mass_mₑ": 0.24, "electron_masses_by_direction_mₑ": {"along c": 0.24, "along a": 0.24, "along b": 0.25}, "electron_density_of_states_mass_mₑ": 0.24, "effective_density_of_conduction_states_at_300_K_per_cm3": 2.9e+18, "conduction_bottom_at": "Γ", "distance_to_the_next_conduction_band_eV": 1.43, "hole_mass_mₑ": 3.0, "hole_masses_by_direction_mₑ": {"along c": 1.8, "along a": 2.7, "along b": 11}, "hole_density_of_states_mass_mₑ": 6.6, "effective_density_of_valence_states_at_300_K_per_cm3": 4.2e+20, "valence_top_at": "near k = (0, 0.88, 0.25)", "distance_to_the_next_valence_band_eV": 0.01}, "ground_state": {"method": "r²SCAN+rVV10", "program": "dft", "energy_above_hull_meV_per_atom": 0, "magnetic_order": "none"}, "run_times": {"this_property": ["r²SCAN+rVV10 single point with band energies, 2 runs (10 atoms, 32 k-points): 33 s (bands at 1 k-point) and 61 s (bands at 34 k-points) on 4 vCPUs (Intel Xeon).", "r²SCAN+rVV10 single point with band energies, 5 runs (10 atoms, 32 k-points): from 13 s (bands at 134 k-points) to 28 s (bands at 246 k-points) on 16 vCPUs (AMD EPYC), summing to 1.8 min.", "BoltzTraP2, band interpolation and Boltzmann transport (10 atoms, 6 bands, 589 irreducible k-points): 16 s on 4 vCPUs (AMD EPYC).", "Together these used 36 vCPU-minutes."]}}